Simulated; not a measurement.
{"material": "I4/mmm TiH₂(101) on Fm-3m BaO(100)", "family": "metals on semiconductors and insulators", "design": {"substrate": "BaO", "film": "TiH2", "fit": 1}, "method": "One abrupt interface between two stoichiometric slabs in vacuum, at 0 K, with the film strained to the substrate. Indices are on the axes of each space group's standard setting. Each crystal was relaxed beforehand in r²SCAN+rVV10 in VASP. The learned potential PET-MAD ranked its faces and endings, and with D3 chose the arrangement, and but for magnetic metals and some other magnets set the film's thinning and inner displacements and each slab's far face, which DFT holds as they are. r²SCAN+rVV10 in our DFT code (PAW, 480 eV, dipole correction) relaxed up to 6 Å on each side of the interface, and the same atoms of each slab alone, for up to three pairs of endings. The values are those of the pair with the highest work of separation less the cost of its two cuts, which is the potential's less what the bare slabs gain in DFT. Band edges are those of the unstrained bulk crystals in HSE06, plus any spin–orbit shift from r²SCAN in VASP, lined up by the atoms' potentials in each slab's middle, and followed to the interface along any field there.", "check_against_measurements": {"summary": "The barriers were compared with published measurements on 249 pairs, whatever face was measured and with a pair's two barriers related by its measured gap, and were 0.45 eV off for electrons and 0.53 for holes (root mean square), with the largest misses on wide gaps. Their differences between two substrates under one metal beat predicting none, though for electrons only narrowly without the gaps of over 5 eV, but those between two metals on one substrate didn't: they were 0.44 eV off against 0.38, though 70% of those measured at 0.2 eV or more had the right sign. The works were compared with those of 62 pairs, mostly from liquid drops on ceramics or glass and then raised by 28% (the median by which the solid metals' calculated surface energies exceed their liquids' measured surface tensions), and were 0.76 J/m² too high on average, most of all on nitrides, SiC and diamond, and their differences were worse than predicting none (1.04 against 0.54 J/m²). The dipole is unchecked. Where two metals' barriers were calculated to differ by 0.65 eV or more, the measured difference was typically a third of that, so a ranking of metals is the calculation's, and may not hold in real contacts. The 25 electron barriers that were calculated at 0.6 eV or less, with 1.5 eV or more for holes, were 0.5 eV too low on average. About a fifth of the library was added after this comparison: most of its magnets, ordered alloys and semimetals, every crystal of over 24 atoms, and those with Pr, Nd or a noble gas. Eleven electron barriers with those metals, seven of them Cr's, were then 0.77 eV off, or 0.43 without Cr on BN, which was 2.2 eV too low. Three more were stopped unfinished.", "properties": {"electron barrier": {"bar": "missed, with an error in a change of substrate of 0.63 eV, against a bar of 0.40 and 1.31 for predicting no change", "least_change_taken_as_resolved": "0.65 eV"}, "hole barrier": {"bar": "missed, with an error in a change of substrate of 0.80 eV, against a bar of 0.40 and 1.71 for predicting no change", "least_change_taken_as_resolved": "0.8 eV"}}, "failed": {"a barrier's change between two metals on one substrate": "an error of 0.44 eV, against a bar of 0.40 and 0.38 for predicting no change", "work of separation": "an error in a change of 1.04 J/m², against a bar of 0.45 and 0.54 for predicting no change"}}, "known_limit": "Against measurements of liquid metals on crystals with a gap, this method's works of separation did worse than predicting no change. They are those of ideal, clean faces, and can be many times the measured ones, above all on diamond, SiC and nitrides. Our DFT code often warns that a k-mesh, which is shifted off Γ, lacks the crystal's symmetry. For 107 bulk crystals with that warning, the HSE06 gaps were within 0.1 eV of VASP's. Its effect on the slabs is untested.", "warnings": ["Nothing tests how far the two crystals would react in time, or whether this interface could be grown. Other faces, endings or oxygen contents can give very different values."], "caution": "Some of these results are doubtful; see the notes after them.", "substrate": {"formula": "BaO", "space_group": "Fm-3m", "lattice_lengths_A": [5.516, 5.516, 5.516], "face": "(100)", "cells_in_the_ending": 1, "outer_planes_before_relaxing": "BaO, BaO at 2.8 Å", "on_the_relaxed_bare_face": "each element's outermost atom lies at a depth of 0.0 Å for Ba and 0.1 Å for O", "hse06_gap_eV": 3.23, "r2scan_rvv10_gap_without_spin_orbit_coupling_eV": 2.27, "spin_orbit_coupling_included": true, "bare_ionisation_energy_eV": 4.07, "bare_electron_affinity_eV": 0.84}, "film": {"formula": "TiH2", "space_group": "I4/mmm", "lattice_lengths_A": [3.194, 3.194, 4.168], "face": "(101)", "cells_in_the_ending": 1, "outer_planes_before_relaxing": "H, Ti at 0.6 Å, H at 1.3 Å, H at 2.5 Å", "on_the_relaxed_bare_face": "each element's outermost atom lies at a depth of 0.0 Å for H and 0.8 Å for Ti", "note": "The lattice lengths are the unstrained crystal's, and the bare levels the strained film's.", "bare_work_function_eV": 4.09}, "fit": "9 cells of TiH₂(101) on 5 of BaO(100), with [13-1] along [001], in 76.1 Å² and 178 atoms; the film is strained by +2.8% and −1.9% in the plane and −0.5% along its normal", "values": {"electron_barrier_eV": 0.14, "hole_barrier_eV": 3.08, "work_of_separation_J_per_m2": 0.92, "shortest_distance_across_A": 1.87, "interface_dipole_eV": 3.11}, "standard_errors": {"electron_barrier_eV": 0.2, "hole_barrier_eV": 0.2, "interface_dipole_eV": 0.2}, "definitions": {"electron_barrier_eV": "The substrate's conduction edge less the Fermi level.", "hole_barrier_eV": "The Fermi level less the substrate's valence edge.", "work_of_separation_J_per_m2": "The energy to part the interface into two relaxed slabs, with the film still strained.", "shortest_distance_across_A": "The shortest distance between an atom of the substrate and one of the film.", "interface_dipole_eV": "How far joining raises the film's levels against the substrate's, from where a common vacuum level puts them.", "standard_errors": "Rough allowances for tied endings, a field in a slab, charge in r²SCAN's bands or a semimetal's gap on the k-mesh. They aren't statistical, and leave out the method's own error."}, "search": ["the learned potential PET-MAD, with D3's dispersion, relaxed 32 placings, and has a work of separation of 0.97 J/m² for this one", "BaO ends, before relaxing and in one cell of its face, in BaO, BaO at 2.8 Å", "TiH₂ ends, before relaxing and in one cell of its face, in H, Ti at 0.6 Å, H at 1.3 Å, H at 2.5 Å"], "other_endings": [], "bonding": "shortest distance across 1.87 Å (Ti–O, the film's atom first); contacts within 1.17 times their covalent radii and 0.7 Å of both atoms' shortest: Ti–O 2.6 per nm² at 1.87 Å, H–Ba 6.6 per nm² at 2.59–2.88 Å, Ti–Ba 3.9 per nm² at 3.26–3.38 Å", "structure": {"cell_A": [[3.901, 3.901, 0.0], [-11.702, 7.801, 0.0], [0.0, 0.0, 43.2]], "symbols": "Ba O Ba O Ba O Ba O Ba O Ba O Ba O Ba O Ba O Ba O Ba O Ba O Ba O Ba O Ba O Ba O Ba O Ba O Ba O Ba O Ba O Ba O Ba O Ba O Ba O Ba O Ba O Ba O Ba O Ba O Ba O Ba O Ba O Ba O Ba O H Ti H H Ti H H Ti H H Ti H H Ti H H Ti H H Ti H H Ti H H Ti H H Ti H H Ti H H Ti H H Ti H H Ti H H Ti H H Ti H H Ti H H Ti H H Ti H H Ti H H Ti H H Ti H H Ti H H Ti H H Ti H H Ti H H Ti H H Ti H H Ti H H Ti H H Ti H H Ti H H Ti H H Ti H H Ti H H Ti H", "substrate_atoms": 70, "positions_from_the_learned_potential_A": [[-7.8, 11.7, 7.52], [-5.86, 9.74, 7.66], [-5.85, 9.76, 10.25], [3.89, 3.9, 10.19], [3.9, 3.9, 13.03], [-5.85, 9.75, 13.03], [-5.85, 9.75, 15.79], [3.9, 3.9, 15.79], [3.9, 3.9, 18.55], [-5.85, 9.75, 18.55], [-5.85, 9.75, 21.35], [3.88, 3.91, 21.43], [-7.83, 7.76, 24.26], [-5.73, 9.9, 23.81], [-3.9, 7.8, 7.52], [-1.96, 5.84, 7.66], [-1.95, 5.85, 10.25], [-3.91, 7.81, 10.19], [-3.9, 7.8, 13.03], [-1.95, 5.85, 13.03], [-1.95, 5.85, 15.79], [-3.9, 7.8, 15.79], [-3.9, 7.8, 18.55], [-1.95, 5.85, 18.55], [-1.95, 5.84, 21.3], [-3.89, 7.78, 21.43], [-3.82, 3.77, 24.12], [-1.96, 5.93, 23.81], [-7.8, 7.8, 7.52], [-5.86, 5.84, 7.66], [-5.85, 5.85, 10.25], [-7.81, 7.81, 10.19], [-7.8, 7.8, 13.03], [-5.85, 5.85, 13.03], [-5.85, 5.85, 15.79], [-7.8, 7.8, 15.79], [-7.8, 7.8, 18.55], [-5.85, 5.85, 18.55], [-5.86, 5.85, 21.21], [-7.77, 7.82, 21.55], [-3.86, 7.75, 24.12], [-5.71, 5.81, 24.9], [-0.0, 3.9, 7.52], [-9.76, 9.74, 7.66], [1.95, 1.95, 10.25], [-0.01, 3.9, 10.19], [-0.0, 3.9, 13.03], [1.95, 1.95, 13.03], [1.95, 1.95, 15.79], [-0.0, 3.9, 15.79], [-0.0, 3.9, 18.55], [1.95, 1.95, 18.55], [-9.75, 9.74, 21.21], [0.09, 3.81, 21.45], [3.87, 3.92, 24.13], [1.91, 2.1, 24.91], [-3.9, 3.9, 7.52], [-1.96, 1.94, 7.66], [-1.95, 1.95, 10.25], [-3.91, 3.9, 10.19], [-3.9, 3.9, 13.03], [-1.95, 1.95, 13.03], [-1.95, 1.95, 15.79], [-3.9, 3.9, 15.79], [-3.9, 3.9, 18.55], [-1.95, 1.95, 18.55], [-1.95, 1.94, 21.3], [-3.99, 3.99, 21.46], [-0.12, 3.97, 24.12], [-1.87, 1.94, 23.81], [-2.18, 4.64, 35.68], [-2.61, 6.38, 34.9], [-1.72, 2.94, 34.32], [-2.61, 6.43, 33.06], [-1.72, 2.98, 32.41], [-2.14, 4.74, 31.81], [-1.67, 3.05, 30.53], [-2.11, 4.82, 29.96], [-2.54, 6.56, 29.28], [-2.08, 4.85, 28.07], [-0.32, 4.43, 27.52], [-1.65, 3.2, 26.68], [-4.35, 6.81, 35.68], [-4.78, 8.55, 34.9], [-3.89, 5.1, 34.32], [-4.77, 8.59, 33.06], [-3.89, 5.15, 32.41], [-4.31, 6.91, 31.81], [-3.88, 5.2, 30.53], [-4.31, 6.92, 29.88], [-4.69, 8.71, 29.36], [-4.34, 6.92, 27.92], [-2.5, 6.57, 27.42], [-3.68, 5.24, 26.58], [-6.52, 8.98, 35.68], [-6.94, 10.71, 34.9], [-6.06, 7.27, 34.32], [-6.94, 10.76, 33.06], [-6.06, 7.32, 32.41], [-6.48, 9.08, 31.81], [-6.02, 7.37, 30.53], [-6.44, 9.15, 29.99], [-6.88, 10.9, 29.37], [-6.42, 9.19, 28.13], [-4.68, 8.76, 27.54], [-6.03, 7.68, 26.65], [3.02, 3.34, 35.68], [-1.31, 1.18, 34.9], [-8.23, 9.44, 34.32], [-1.31, 1.22, 33.06], [-8.23, 9.48, 32.41], [3.06, 3.44, 31.81], [-8.21, 9.56, 30.53], [3.04, 3.47, 29.88], [-1.23, 1.34, 29.28], [3.01, 3.46, 27.92], [-6.84, 10.93, 27.54], [-7.92, 9.57, 26.64], [0.85, 5.51, 35.68], [-3.48, 3.35, 34.9], [1.31, 3.8, 34.32], [-3.47, 3.39, 33.06], [1.31, 3.85, 32.41], [0.89, 5.61, 31.81], [1.32, 3.9, 30.53], [0.93, 5.67, 29.96], [-3.39, 3.53, 29.35], [0.94, 5.73, 28.07], [-1.24, 1.4, 27.42], [1.34, 4.12, 26.59], [-5.22, 3.78, 35.68], [-5.64, 5.51, 34.9], [-0.86, 5.97, 34.32], [-5.64, 5.56, 33.06], [-0.86, 6.02, 32.41], [-5.18, 3.87, 31.81], [-0.83, 6.1, 30.53], [-5.17, 3.97, 29.87], [-5.57, 5.68, 29.19], [-5.17, 4.07, 27.89], [-3.38, 3.58, 27.52], [-0.7, 6.16, 26.68], [-7.38, 5.94, 35.68], [-7.81, 7.68, 34.9], [-3.02, 8.14, 34.32], [-7.81, 7.73, 33.06], [-3.02, 8.18, 32.41], [-7.34, 6.04, 31.81], [-3.02, 8.22, 30.52], [-7.27, 6.08, 29.91], [-7.73, 7.86, 29.4], [-7.2, 6.11, 27.95], [-5.61, 5.75, 26.78], [-3.09, 8.22, 26.62], [-9.55, 8.11, 35.68], [1.72, 2.05, 34.9], [-9.09, 6.4, 34.32], [1.73, 2.09, 33.06], [-9.09, 6.45, 32.41], [-9.51, 8.21, 31.81], [-9.04, 6.53, 30.53], [-9.51, 8.32, 29.91], [1.8, 2.22, 29.19], [-9.5, 8.41, 27.95], [-7.71, 7.9, 27.59], [-8.99, 6.62, 26.78], [-0.01, 2.48, 35.68], [-0.44, 4.21, 34.9], [0.44, 0.77, 34.32], [-0.44, 4.26, 33.06], [0.44, 0.82, 32.41], [0.02, 2.57, 31.81], [0.44, 0.86, 30.52], [0.08, 2.61, 29.87], [-0.36, 4.39, 29.34], [0.17, 2.63, 27.89], [1.85, 2.19, 26.78], [0.42, 0.81, 26.62]], "relaxed_positions_A": [[-7.8, 11.7, 7.52], [-5.86, 9.74, 7.66], [-5.85, 9.76, 10.25], [3.89, 3.9, 10.19], [3.9, 3.9, 13.03], [-5.85, 9.75, 13.03], [-5.85, 9.75, 15.79], [3.9, 3.9, 15.79], [3.9, 3.9, 18.55], [-5.85, 9.75, 18.55], [-5.85, 9.76, 21.35], [3.87, 3.91, 21.32], [-7.82, 7.8, 24.29], [-5.79, 9.85, 23.83], [-3.9, 7.8, 7.52], [-1.96, 5.84, 7.66], [-1.95, 5.85, 10.25], [-3.91, 7.81, 10.19], [-3.9, 7.8, 13.03], [-1.95, 5.85, 13.03], [-1.95, 5.85, 15.79], [-3.9, 7.8, 15.79], [-3.9, 7.8, 18.55], [-1.95, 5.85, 18.55], [-1.95, 5.84, 21.3], [-3.89, 7.78, 21.32], [-3.81, 3.78, 24.17], [-1.97, 5.97, 23.8], [-7.8, 7.8, 7.52], [-5.86, 5.84, 7.66], [-5.85, 5.85, 10.25], [-7.81, 7.81, 10.19], [-7.8, 7.8, 13.03], [-5.85, 5.85, 13.03], [-5.85, 5.85, 15.79], [-7.8, 7.8, 15.79], [-7.8, 7.8, 18.55], [-5.85, 5.85, 18.55], [-5.85, 5.85, 21.27], [-7.79, 7.81, 21.42], [-3.85, 7.78, 24.14], [-5.71, 5.82, 24.81], [-0.0, 3.9, 7.52], [-9.76, 9.74, 7.66], [1.95, 1.95, 10.25], [-0.01, 3.9, 10.19], [0.0, 3.9, 13.03], [1.95, 1.95, 13.03], [1.95, 1.95, 15.79], [0.0, 3.9, 15.79], [0.0, 3.9, 18.55], [1.95, 1.95, 18.55], [-9.75, 9.75, 21.27], [0.09, 3.81, 21.34], [3.88, 3.95, 24.14], [1.91, 2.12, 24.82], [-3.9, 3.9, 7.52], [-1.96, 1.94, 7.66], [-1.95, 1.95, 10.25], [-3.91, 3.9, 10.19], [-3.9, 3.9, 13.03], [-1.95, 1.95, 13.03], [-1.95, 1.95, 15.79], [-3.9, 3.9, 15.79], [-3.9, 3.9, 18.55], [-1.95, 1.95, 18.55], [-1.96, 1.96, 21.3], [-3.99, 4.0, 21.34], [-0.12, 4.0, 24.17], [-1.84, 1.95, 23.8], [-2.18, 4.56, 35.68], [-2.61, 6.29, 34.91], [-1.73, 2.85, 34.33], [-2.61, 6.34, 33.06], [-1.72, 2.9, 32.42], [-2.14, 4.65, 31.81], [-1.69, 3.01, 30.53], [-2.13, 4.79, 29.95], [-2.55, 6.53, 29.24], [-2.11, 4.86, 28.03], [-0.35, 4.42, 27.52], [-1.66, 3.21, 26.63], [-4.35, 6.72, 35.68], [-4.78, 8.46, 34.91], [-3.89, 5.02, 34.33], [-4.77, 8.51, 33.06], [-3.89, 5.06, 32.42], [-4.31, 6.82, 31.81], [-3.88, 5.17, 30.52], [-4.31, 6.9, 29.86], [-4.7, 8.68, 29.31], [-4.34, 6.95, 27.89], [-2.52, 6.61, 27.38], [-3.7, 5.25, 26.52], [-6.52, 8.89, 35.68], [-6.94, 10.63, 34.91], [-6.06, 7.18, 34.33], [-6.94, 10.67, 33.06], [-6.06, 7.23, 32.42], [-6.48, 8.99, 31.81], [-6.03, 7.34, 30.52], [-6.44, 9.11, 29.96], [-6.88, 10.87, 29.31], [-6.44, 9.17, 28.05], [-4.67, 8.79, 27.49], [-6.05, 7.68, 26.56], [3.02, 3.26, 35.68], [-1.31, 1.09, 34.91], [-8.23, 9.35, 34.33], [-1.31, 1.14, 33.06], [-8.23, 9.4, 32.42], [3.06, 3.35, 31.81], [-8.21, 9.51, 30.53], [3.05, 3.44, 29.87], [-1.23, 1.31, 29.24], [3.03, 3.48, 27.9], [-6.84, 10.96, 27.49], [-7.94, 9.56, 26.56], [0.85, 5.42, 35.68], [-3.48, 3.26, 34.91], [1.31, 3.72, 34.33], [-3.47, 3.3, 33.06], [1.31, 3.76, 32.42], [0.89, 5.52, 31.81], [1.33, 3.86, 30.52], [0.93, 5.63, 29.94], [-3.42, 3.5, 29.33], [0.94, 5.71, 28.03], [-1.21, 1.42, 27.38], [1.33, 4.13, 26.53], [-5.22, 3.69, 35.68], [-5.64, 5.43, 34.91], [-0.86, 5.88, 34.33], [-5.64, 5.47, 33.06], [-0.86, 5.93, 32.42], [-5.18, 3.79, 31.81], [-0.83, 6.05, 30.53], [-5.19, 3.93, 29.89], [-5.58, 5.65, 29.27], [-5.19, 4.07, 27.92], [-3.41, 3.57, 27.51], [-0.72, 6.16, 26.63], [-7.38, 5.86, 35.68], [-7.81, 7.59, 34.91], [-3.03, 8.05, 34.33], [-7.81, 7.64, 33.06], [-3.03, 8.1, 32.42], [-7.34, 5.95, 31.81], [-3.03, 8.18, 30.52], [-7.29, 6.05, 29.91], [-7.73, 7.82, 29.36], [-7.2, 6.11, 27.95], [-5.61, 5.77, 26.69], [-3.08, 8.25, 26.56], [-9.55, 8.02, 35.68], [1.72, 1.96, 34.91], [-9.09, 6.32, 34.33], [1.73, 2.0, 33.06], [-9.09, 6.36, 32.42], [-9.51, 8.12, 31.81], [-9.06, 6.48, 30.54], [-9.5, 8.27, 29.91], [1.79, 2.18, 29.27], [-9.5, 8.41, 27.95], [-7.76, 7.86, 27.55], [-9.0, 6.63, 26.69], [-0.02, 2.39, 35.68], [-0.44, 4.13, 34.91], [0.44, 0.68, 34.33], [-0.44, 4.17, 33.06], [0.44, 0.73, 32.42], [0.02, 2.49, 31.81], [0.44, 0.82, 30.52], [0.08, 2.57, 29.88], [-0.36, 4.35, 29.33], [0.17, 2.64, 27.91], [1.85, 2.21, 26.69], [0.43, 0.85, 26.56]], "largest_force_eV_per_A": 0.038}, "notes_on_the_results": {"warnings": ["The Fermi level has reached r²SCAN's own conduction band, whose carriers hold it back, so the barriers are less sure. The edges are read just behind the relaxed atoms."]}, "run_times": ["structure search with the learned potential PET-MAD and D3 (178 atoms): 335 s on 16 vCPUs (AMD EPYC).", "r²SCAN+rVV10 potentials and edges of a bulk crystal in our DFT code (2 atoms): 4 s on 16 vCPUs (AMD EPYC).", "HSE06 band edges of a bulk crystal in our DFT code (2 atoms): 5 s on 16 vCPUs (AMD EPYC).", "r²SCAN+rVV10 relaxation of a slab in our DFT code, 3 runs (70 to 178 atoms): 69 to 927 s each on 16 vCPUs (AMD EPYC, Intel Xeon).", "r²SCAN+rVV10 single point of a slab in our DFT code, 3 runs (70 to 178 atoms): 23 to 284 s each on 16 vCPUs (AMD EPYC, Intel Xeon)."]}